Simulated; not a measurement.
{"reaction": "Nb((CH3)3CN)(N(CH3)2)3 + HCl → Nb((CH3)3CNH)(N(CH3)2)3Cl", "what": "Addition in the gas: the H–Cl bond of HCl adds across Nb=(CH3)3CN, with Cl going to Nb.", "abbreviations": {"(CH3)3CN": "tert-butylimido, bound by N"}, "about": "One reaction of two uncharged molecules in the gas. The first is a precursor for atomic layer or chemical vapour deposition, a fragment of one or the product of its earlier exchanges, and the other a co-reactant, etchant, by-product or radical that it may meet. Such reactions run where doses overlap, and are only analogues of those on a surface. The reaction was listed by rule, so the same pair may react faster in another way, and its molecules may never have been made. Each is taken as a monomer, though some, such as BH3 and many of Al's, dimerise. Formulas show which atoms are joined, and no multiple bonds.", "method": {"program": "PySCF 2.15.1, in Gaussian basis sets with density fitting. Elements beyond Kr have scalar-relativistic core potentials, and lighter ones no relativity.", "search": "The learned potential OrbMol-v2 searched each molecule's shapes, conformers and spins. It sought the path from random guesses with the bonds half made, and by drawing the free molecules together, and followed each saddle down on both sides. Isomers of one complex are taken to interconvert freely.", "structures": "The lowest few forms of each molecule and the lowest path's saddles were relaxed in ωB97X-D3(BJ), in def2-TZVP with def2-SVP on C and H. So were that path's intermediates, and the reactants' complex and the deepest one where the potential binds them by over 34 kJ/mol, in one whole spin. That functional also gave the harmonic vibrations (by finite differences), the dipoles, the Mayer bond orders and the Hirshfeld charges, whose free atoms are spherical, spin-restricted Hartree–Fock ones.", "energies": "Single points on those structures in def2-TZVPD, with no counterpoise correction. ωB97M-V is the main method, and each molecule has the spin that is lowest in it. Open shells are unrestricted, and so is a singlet saddle, pair's complex or molecule with a partly filled d shell, where ωB97X-D3(BJ) finds that lower. Those states were tested for stability only in that functional, from which the others start. The d⁰ molecules of Cr, Ru and Os were tested too, unless a doubt says otherwise, but are taken as open shells only where all four functionals prefer that by 8 kJ/mol or more, since exact exchange favours it. Other singlet molecules are restricted and untested. r²SCAN has no exact exchange, and usually puts barriers too low. Spin–orbit coupling is left out, but for the levels of free O, OH and halogen atoms, which are from separate first-order PBE0 runs in our DFT code.", "thermal_terms": "Ideal gases at 1 bar, of rigid rotors with unscaled harmonic vibrations, each in one conformer. The entropy of modes under about 100 cm⁻¹ is damped by Grimme's formula. All the methods share these terms.", "rates": "Transition-state theory from the free reactants over each saddle, with Eckart's tunnelling. That is in series with their meeting, as hard spheres 5 Å across, and with the products' parting, by detailed balance with such a meeting (or for a single product, with its falling apart at kT/h). They're forward rates, in the limit of high pressure, with any complex in a steady state. An error of 10 kJ/mol changes one eightfold at 300 °C. The shared entropies' error can be tenfold too, and isn't in the spread."}, "known_errors": ["Against measurements on small molecules, ωB97M-V missed three of our five marks. Its reaction enthalpies are off by 7 kJ/mol on average (8%) in 27 cases with no transition metal, which passed, and by 20 (24%) in 14 with one, which missed. Its 16 rates of abstraction are off threefold on average, which passed. Its 12 other rates are off twentyfold, and their changes between like cases by 106%, which missed. The worst are its only two of transition metals: Ti(NMe2)4 with NH3 is ten million times too slow, for no known reason, and Fe(CO)4 with H2, which changes spin, 20,000 times too fast. Its 20 activation energies are off by 7 kJ/mol (42%), which missed. In that order CCSD(T), which lacks that Ti case, is off by 6%, 16%, elevenfold, eightfold and 21%. Four more cases have no calculated rate. Nearly all the rates are of silanes and germanes, and none is of Mo, W, Ru, Rh or Ir, nor of an exchange between centres, a silylation, an addition to an oxo or a transfer of O.", "In 47 random cases with a rate, most of them small, a separate search from other random starts gave one over ten times higher in 1 (2%), by 300,000 times, and over ten times lower in 2.", "DFT refines only the potential's lowest saddle for a stage, unless that fails. "], "molecules": {"Nb((CH3)3CN)(N(CH3)2)3": {"spin": "singlet", "charges_e": ["Nb +0.78"], "dipole_D": 0.88, "symmetry_number": 3}, "HCl": {"spin": "singlet", "reacting_bonds": ["H–Cl 1.28 Å, order 0.99"], "dipole_D": 1.26, "symmetry_number": 1}, "Nb((CH3)3CNH)(N(CH3)2)3Cl": {"spin": "singlet", "reacting_bonds": ["Nb–Cl 2.50 Å, order 0.97", "H–N 1.01 Å, order 0.91"], "charges_e": ["Nb +0.82"], "dipole_D": 4.53, "symmetry_number": 1}}, "the_parted_bond_in_the_product": "H–Cl 2.51 Å, order 0.00", "reaction_enthalpy_at_298_K_kJ_mol": {"ωB97M-V": -123.3, "PW6B95-D3(BJ)": -122.1, "PBE0-D3(BJ)": -123.8, "r²SCAN-D4": -131.6, "range": "9.5 kJ/mol, 8% of their mean size", "signs": "agree"}, "of_which_zero_point_kJ_mol": 20.0, "reaction_entropy_at_298_K_J_mol_K": -151.3, "ωB97M-V_reaction_free_energy_at_1_bar_kJ_mol": {"100 °C": -67.0, "200 °C": -52.2, "300 °C": -37.5, "400 °C": -22.9}, "paths": [{"whole_spin": "singlet", "tries": 224, "path": "The lowest found. A lower one may exist.", "stages": [{"saddle_between": "the reactants' complex and the product, by descents on the potential, whose saddle is like this one", "imaginary_mode_cm-1": "929i", "enthalpy_over_the_free_reactants_at_298_K_kJ_mol": {"ωB97M-V": -35.0, "PW6B95-D3(BJ)": -35.4, "PBE0-D3(BJ)": -49.3, "r²SCAN-D4": -56.5, "range": "21.5 kJ/mol, 49% of their mean size", "signs": "agree"}, "of_which_zero_point_kJ_mol": 0.2, "entropy_at_298_K_J_mol_K": -141.4, "parting": ["H–Cl 1.50 Å, order 0.64"], "forming": ["Nb–Cl 3.63 Å, order 0.17", "H–N 1.39 Å, order 0.27"], "charge_on_the_first_reactants_atoms_e": 0.24, "structure_Å": "Nb 0.00 0.00 0.00; C 0.43 0.34 -4.04; H 1.00 0.63 -4.94; H -0.63 0.56 -4.22; H 0.54 -0.74 -3.88; C 0.94 1.11 -2.81; C 2.41 0.76 -2.53; H 2.52 -0.32 -2.35; H 2.77 1.29 -1.64; H 3.04 1.04 -3.39; C 0.78 2.62 -3.02; H -0.27 2.88 -3.18; H 1.37 2.96 -3.90; H 1.14 3.17 -2.14; N 0.13 0.72 -1.65; C -1.44 -2.32 1.08; H -2.51 -2.22 1.35; H -0.84 -1.94 1.93; H -1.21 -3.40 0.98; N -1.12 -1.61 -0.15; C -1.86 -2.11 -1.30; H -1.61 -1.52 -2.19; H -1.62 -3.17 -1.48; H -2.95 -2.02 -1.13; C 2.32 -1.90 0.43; H 1.59 -2.55 -0.07; H 3.21 -1.82 -0.22; H 2.64 -2.40 1.37; N 1.75 -0.59 0.70; C 2.67 0.30 1.38; H 2.20 1.28 1.57; H 2.99 -0.12 2.35; H 3.58 0.48 0.77; C -0.87 1.05 2.61; H -0.36 1.76 3.28; H -0.47 0.04 2.82; H -1.95 1.04 2.87; N -0.65 1.40 1.21; C -1.13 2.74 0.89; H -2.21 2.84 1.10; H -0.59 3.50 1.50; H -0.97 2.96 -0.17; Cl -2.65 1.34 -2.08; H -1.20 1.02 -1.86"}], "lowest_complexes_found": [{"what": "the reactants' complex", "enthalpy_over_the_free_reactants_at_298_K_kJ_mol": {"ωB97M-V": -30.6, "PW6B95-D3(BJ)": -30.4, "PBE0-D3(BJ)": -39.9, "r²SCAN-D4": -42.7, "range": "12.3 kJ/mol, 34% of their mean size", "signs": "agree"}, "entropy_at_298_K_J_mol_K": -129.0, "parting": ["H–Cl 1.35 Å, order 0.82"], "forming": ["Nb–Cl 3.80 Å, order 0.11", "H–N 1.72 Å, order 0.09"], "charge_on_the_first_reactants_atoms_e": 0.11}]}], "rates": {"°C": [100, 200, 300, 400], "log10_rate_constant_cm3_per_molecule_and_s": {"ωB97M-V": [-9.5, -10.0, -10.5, -10.9], "PW6B95-D3(BJ)": [-9.5, -10.0, -10.5, -10.9], "PBE0-D3(BJ)": [-9.4, -9.4, -9.6, -9.9], "r²SCAN-D4": [-9.4, -9.4, -9.4, -9.6], "range": [0.1, 0.6, 1.1, 1.3]}, "ωB97M-V_log10_chance_per_collision": [-0.1, -0.7, -1.2, -1.6], "ωB97M-V_limited_at_300_°C_by": "a saddle", "ωB97M-V_tunnelling_factor_at_the_highest_saddle": [1.0, 1.0, 1.0, 1.0]}, "doubts": ["A single product has to lose its energy in collisions, so at a reactor's low pressure the rate can be far lower, or the product may fall apart in another way.", "Some of these results are doubtful; see the notes after them."], "notes_on_the_results": {"doubts": ["Its highest saddle lies below the free reactants in electronic energy, where transition-state theory overstates the rate. No barrier was sought on the way into the complex before it."]}, "run_times": ["search over shapes, conformers and spins, with the learned potential OrbMol-v2, 2 runs (42 to 44 atoms): 233 to 359 s each on 16 vCPUs (AMD EPYC).", "ωB97X-D3(BJ) relaxations and vibrations, and single points in four functionals, in PySCF, 2 runs (42 to 44 atoms): 8,097 to 10,585 s each on 32 vCPUs (AMD EPYC).", "search over shapes, conformers and spins, with the learned potential OrbMol-v2 (2 atoms): 10 s on 4 vCPUs (AMD EPYC).", "ωB97X-D3(BJ) relaxations and vibrations, and single points in four functionals, in PySCF (2 atoms): 8 s on 4 vCPUs (AMD EPYC).", "search for a reaction's path, with the learned potential OrbMol-v2 (44 atoms): 1,705 s on 16 vCPUs (Intel Xeon).", "ωB97X-D3(BJ) saddle search and vibrations, and single points in four functionals, in PySCF (44 atoms): 6,632 s on 32 vCPUs (AMD EPYC).", "ωB97X-D3(BJ) relaxation of a complex, its vibrations, and single points in four functionals, in PySCF (44 atoms): 7,881 s on 32 vCPUs (AMD EPYC).", "search for a reaction's path, with the learned potential OrbMol-v2 (44 atoms): 1,801 s on 32 vCPUs (AMD EPYC)."]}